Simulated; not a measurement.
{"material": "I-42m Ag₂BaGeS₄(100) on Fm-3m CeO₂(111)", "family": "junctions of semiconductors and insulators", "design": {"substrate": "CeO2", "film": "Ag2BaGeS4", "fit": 1}, "method": "One abrupt interface between two stoichiometric slabs in vacuum, at 0 K, with the film strained to the substrate. Indices are on the axes of each space group's standard setting. Each crystal was relaxed beforehand in r²SCAN+rVV10 in VASP. The learned potential PET-MAD ranked its faces and endings, and with D3 chose the arrangement, and but for magnetic metals and some other magnets set the film's thinning and inner displacements and each slab's far face, which DFT holds as they are. r²SCAN+rVV10 in our DFT code (PAW, 480 eV, dipole correction) relaxed up to 6 Å on each side of the interface, and the same atoms of each slab alone, for up to three pairs of endings. The values are those of the pair with the highest work of separation less the cost of its two cuts, which is the potential's less what the bare slabs gain in DFT. Band edges are those of the unstrained bulk crystals in HSE06, plus any spin–orbit shift from r²SCAN in VASP, lined up by the atoms' potentials in each slab's middle, and followed to the interface along any field there.", "check_against_measurements": {"summary": "The valence offsets were compared with published measurements on 103 pairs, whatever face was measured, and the conduction offsets on 40, many of them derived from measured gaps. They were 0.91 and 0.93 eV off (root mean square). Half of the valence offsets were within 0.38 eV, but 19 missed by over 1 eV, and the worst by 3.9 eV. Sorted afterwards, those with a face that is said to be made neutral by a partly filled plane, or with a warning of a field, did no better than predicting no change, and those with a gap of over 6 eV were about 1.2 eV off. The work and the dipole are unchecked. About a fifth of the library was added after this comparison: most of its magnets, ordered alloys and semimetals, every crystal of over 24 atoms, and those with Pr, Nd or a noble gas.", "properties": {"valence offset": {"bar": "missed, with a mean error in a change of 0.92 eV, against a bar of 0.35 and 1.76 for predicting no change", "least_change_taken_as_resolved": "0.95 eV"}, "conduction offset": {"bar": "missed, with a mean error in a change of 0.70 eV, against a bar of 0.35 and 1.42 for predicting no change", "least_change_taken_as_resolved": "0.95 eV"}}}, "known_limit": "Our DFT code often warns that a k-mesh, which is shifted off Γ, lacks the crystal's symmetry. For 107 bulk crystals with that warning, the HSE06 gaps were within 0.1 eV of VASP's. Its effect on the slabs is untested.", "warnings": ["Nothing tests how far the two crystals would react in time, or whether this interface could be grown. Other faces, endings or oxygen contents can give very different values."], "substrate": {"formula": "CeO2", "space_group": "Fm-3m", "lattice_lengths_A": [5.422, 5.422, 5.422], "face": "(111)", "cells_in_the_ending": 1, "outer_planes_before_relaxing": "O, Ce at 0.8 Å, O at 1.6 Å", "on_the_relaxed_bare_face": "each element's outermost atom lies at a depth of 0.0 Å for O and 0.8 Å for Ce", "hse06_gap_eV": 3.48, "r2scan_rvv10_gap_without_spin_orbit_coupling_eV": 2.23, "spin_orbit_coupling_included": true, "bare_ionisation_energy_eV": 7.22, "bare_electron_affinity_eV": 3.74}, "film": {"formula": "Ag2BaGeS4", "space_group": "I-42m", "lattice_lengths_A": [6.813, 6.813, 8.001], "face": "(100)", "cells_in_the_ending": 1, "outer_planes_before_relaxing": "S₂, Ag₂BaGe at 1.3 Å, S₂ at 2.6 Å", "on_the_relaxed_bare_face": "each element's outermost atom lies at a depth of 0.0 Å for S, 1.3 Å for Ge, 1.4 Å for Ag and 1.5 Å for Ba", "note": "The lattice lengths are the unstrained crystal's, and the bare levels the strained film's.", "hse06_gap_eV": 1.63, "r2scan_rvv10_gap_without_spin_orbit_coupling_eV": 0.98, "spin_orbit_coupling_included": true, "bare_ionisation_energy_eV": 5.59, "bare_electron_affinity_eV": 3.96}, "fit": "1 cell of Ag₂BaGeS₄(100) on 4 of CeO₂(111), with [010] along [1-21], in 50.9 Å² and 128 atoms; the film is strained by −2.5% and −4.2% in the plane and +4.0% along its normal", "values": {"valence_offset_eV": 2.18, "conduction_offset_eV": 0.33, "work_of_separation_J_per_m2": 0.49, "shortest_distance_across_A": 2.69, "interface_dipole_eV": 0.55, "alignment": "staggered (type II), with the lower conduction edge in CeO₂ and the higher valence edge in Ag₂BaGeS₄"}, "standard_errors": {}, "definitions": {"valence_offset_eV": "The film's valence edge less the substrate's.", "conduction_offset_eV": "The film's conduction edge less the substrate's.", "work_of_separation_J_per_m2": "The energy to part the interface into two relaxed slabs, with the film still strained.", "shortest_distance_across_A": "The shortest distance between an atom of the substrate and one of the film.", "interface_dipole_eV": "How far joining raises the film's levels against the substrate's, from where a common vacuum level puts them."}, "search": ["the learned potential PET-MAD, with D3's dispersion, relaxed 32 placings, and has a work of separation of 0.54 J/m² for this one", "CeO₂ ends, before relaxing and in one cell of its face, in O, Ce at 0.8 Å, O at 1.6 Å", "Ag₂BaGeS₄ ends, before relaxing and in one cell of its face, in S₂, Ag₂BaGe at 1.3 Å, S₂ at 2.6 Å"], "other_endings": [], "bonding": "shortest distance across 2.69 Å (Ba–O, the film's atom first); contacts within 1.17 times their covalent radii and 0.7 Å of both atoms' shortest: Ba–O 2.0 per nm² at 2.69 Å, S–Ce 3.9 per nm² at 2.97–3.14 Å", "structure": {"cell_A": [[0.0, 6.641, 0.0], [-7.668, 0.0, 0.0], [0.0, 0.0, 57.6]], "symbols": "O Ce O O Ce O O Ce O O Ce O O Ce O O Ce O O Ce O O Ce O O Ce O O Ce O O Ce O O Ce O O Ce O O Ce O O Ce O O Ce O O Ce O O Ce O O Ce O O Ce O O Ce O O Ce O O Ce O O Ce O S S Ag Ag Ba Ge S S S S Ag Ag Ba Ge S S S S Ag Ag Ba Ge S S S S Ag Ag Ba Ge S S S S Ag Ag Ba Ge S S S S Ag Ag Ba Ge S S S S Ag Ag Ba Ge S S", "substrate_atoms": 72, "positions_from_the_learned_potential_A": [[-3.83, 0.0, 7.22], [-1.92, 1.11, 7.98], [-3.83, 2.21, 8.78], [-1.92, 1.11, 10.3], [-3.84, 2.22, 11.09], [-3.83, 6.64, 11.87], [-3.83, 2.21, 13.43], [-3.83, 0.0, 14.21], [-1.92, 1.11, 14.99], [-3.83, 0.0, 16.56], [-1.92, 1.11, 17.34], [-3.83, 2.21, 18.12], [-1.93, 1.11, 19.69], [-3.84, 2.21, 20.46], [-3.83, 6.59, 21.28], [-3.86, 2.14, 22.8], [-3.84, 6.61, 23.59], [-1.86, 1.23, 24.37], [-5.75, 3.32, 7.22], [-3.83, 4.43, 7.98], [-5.75, 5.54, 8.78], [-3.83, 4.43, 10.3], [-5.75, 5.54, 11.09], [-5.75, 3.32, 11.87], [-5.75, 5.53, 13.43], [-5.75, 3.32, 14.21], [-3.83, 4.43, 14.99], [-5.75, 3.32, 16.56], [-3.83, 4.43, 17.34], [-5.75, 5.53, 18.12], [-3.83, 4.42, 19.68], [-5.75, 5.53, 20.46], [-5.73, 3.32, 21.24], [-5.84, 5.52, 22.77], [-5.75, 3.32, 23.57], [-3.86, 4.43, 24.09], [-7.66, 0.0, 7.22], [-5.75, 1.11, 7.98], [-7.67, 2.21, 8.78], [-5.75, 1.11, 10.3], [-0.0, 2.22, 11.09], [-7.67, 6.64, 11.87], [0.0, 2.21, 13.43], [-0.0, 0.0, 14.21], [-5.75, 1.11, 14.99], [-0.0, 0.0, 16.56], [-5.75, 1.11, 17.34], [0.0, 2.21, 18.12], [-5.74, 1.1, 19.68], [-7.67, 2.22, 20.45], [-0.0, 0.04, 21.23], [-7.64, 2.26, 22.77], [-7.64, 0.04, 23.56], [-5.81, 1.01, 24.37], [-1.91, 3.32, 7.22], [-7.67, 4.43, 7.98], [-1.92, 5.54, 8.78], [-7.67, 4.43, 10.3], [-1.92, 5.54, 11.09], [-1.92, 3.32, 11.87], [-1.92, 5.53, 13.43], [-1.92, 3.32, 14.21], [0.0, 4.43, 14.99], [-1.92, 3.32, 16.56], [0.0, 4.43, 17.34], [-1.92, 5.53, 18.12], [-0.0, 4.43, 19.7], [-1.91, 5.54, 20.47], [-1.94, 3.32, 21.28], [-1.83, 5.56, 22.83], [-1.92, 3.29, 23.58], [-7.6, 4.38, 24.62], [-2.45, 3.19, 50.38], [-5.14, 5.65, 50.38], [-5.21, 0.97, 48.96], [-2.38, 1.23, 48.96], [-7.63, 4.42, 48.89], [-3.8, 4.42, 49.13], [-5.0, 3.08, 47.75], [-2.6, 5.76, 47.76], [-6.4, 6.47, 46.71], [-1.19, 2.37, 46.71], [-1.5, 4.43, 45.43], [-6.08, 4.4, 45.43], [-3.79, 1.1, 45.38], [-7.63, 1.1, 45.39], [-1.16, 6.44, 44.05], [-6.43, 2.4, 44.05], [-2.57, 3.15, 43.18], [-5.01, 5.69, 43.18], [-5.64, 1.1, 41.86], [-1.94, 1.1, 41.86], [-7.63, 4.42, 41.83], [-3.79, 4.42, 41.84], [-4.99, 3.12, 40.51], [-2.59, 5.72, 40.51], [-6.41, 6.47, 39.64], [-1.17, 2.37, 39.64], [-1.8, 4.42, 38.32], [-5.77, 4.42, 38.32], [-3.79, 1.1, 38.29], [-7.63, 1.1, 38.3], [-1.16, 6.44, 36.97], [-6.43, 2.4, 36.97], [-2.57, 3.15, 36.1], [-5.01, 5.69, 36.1], [-5.64, 1.1, 34.78], [-1.94, 1.1, 34.78], [-7.63, 4.42, 34.75], [-3.79, 4.42, 34.76], [-4.99, 3.12, 33.43], [-2.59, 5.72, 33.43], [-6.41, 6.47, 32.55], [-1.17, 2.37, 32.56], [-1.45, 4.42, 31.23], [-6.12, 4.41, 31.24], [-3.79, 1.1, 31.22], [-7.63, 1.09, 31.19], [-1.16, 6.45, 29.87], [-6.43, 2.39, 29.88], [-2.43, 3.2, 28.93], [-5.12, 5.62, 28.96], [-5.24, 1.07, 27.8], [-2.36, 1.13, 27.7], [-7.6, 4.4, 27.28], [-3.77, 4.43, 27.65], [-4.93, 2.99, 26.43], [-2.62, 5.8, 26.37]], "relaxed_positions_A": [[-3.83, 0.0, 7.22], [-1.92, 1.11, 7.98], [-3.83, 2.21, 8.78], [-1.92, 1.11, 10.3], [-3.84, 2.22, 11.09], [-3.83, 6.64, 11.87], [-3.83, 2.21, 13.43], [-3.83, 0.0, 14.21], [-1.92, 1.11, 14.99], [-3.83, 0.0, 16.56], [-1.92, 1.11, 17.34], [-3.83, 2.21, 18.12], [-1.93, 1.11, 19.69], [-3.84, 2.21, 20.48], [-3.83, 6.6, 21.3], [-3.86, 2.14, 22.81], [-3.84, 6.64, 23.6], [-1.85, 1.23, 24.36], [-5.75, 3.32, 7.22], [-3.83, 4.43, 7.98], [-5.75, 5.54, 8.78], [-3.83, 4.43, 10.3], [-5.75, 5.54, 11.09], [-5.75, 3.32, 11.87], [-5.75, 5.53, 13.43], [-5.75, 3.32, 14.21], [-3.83, 4.43, 14.99], [-5.75, 3.32, 16.56], [-3.83, 4.43, 17.34], [-5.75, 5.53, 18.12], [-3.83, 4.43, 19.68], [-5.75, 5.53, 20.47], [-5.73, 3.32, 21.24], [-5.86, 5.53, 22.77], [-5.76, 3.33, 23.58], [-3.87, 4.45, 24.05], [-7.66, 0.0, 7.22], [-5.75, 1.11, 7.98], [-7.67, 2.21, 8.78], [-5.75, 1.11, 10.3], [-0.0, 2.22, 11.09], [-7.67, 6.64, 11.87], [0.0, 2.21, 13.43], [0.0, 0.0, 14.21], [-5.75, 1.11, 14.99], [0.0, 0.0, 16.56], [-5.75, 1.11, 17.34], [0.0, 2.21, 18.12], [-5.74, 1.1, 19.69], [-7.67, 2.22, 20.46], [-0.01, 0.05, 21.24], [-7.65, 2.28, 22.78], [-7.66, 0.04, 23.57], [-5.82, 1.01, 24.37], [-1.91, 3.32, 7.22], [-7.67, 4.43, 7.98], [-1.92, 5.54, 8.78], [-7.67, 4.43, 10.3], [-1.92, 5.54, 11.09], [-1.92, 3.32, 11.87], [-1.92, 5.53, 13.43], [-1.92, 3.32, 14.21], [0.0, 4.43, 14.99], [-1.92, 3.32, 16.56], [0.0, 4.43, 17.34], [-1.92, 5.53, 18.12], [-0.01, 4.43, 19.7], [-1.92, 5.54, 20.48], [-1.94, 3.33, 21.29], [-1.82, 5.55, 22.83], [-1.92, 3.32, 23.58], [-7.61, 4.38, 24.63], [-2.44, 3.18, 50.4], [-5.13, 5.64, 50.4], [-5.2, 0.96, 48.98], [-2.37, 1.22, 48.98], [-7.62, 4.41, 48.92], [-3.79, 4.41, 49.15], [-4.98, 3.08, 47.78], [-2.58, 5.75, 47.78], [-6.39, 6.46, 46.73], [-1.18, 2.36, 46.74], [-1.49, 4.42, 45.45], [-6.07, 4.39, 45.45], [-3.78, 1.09, 45.4], [-7.62, 1.09, 45.41], [-1.15, 6.43, 44.08], [-6.42, 2.39, 44.07], [-2.56, 3.14, 43.2], [-5.0, 5.68, 43.2], [-5.63, 1.09, 41.89], [-1.93, 1.09, 41.88], [-7.62, 4.41, 41.85], [-3.78, 4.41, 41.86], [-4.98, 3.11, 40.53], [-2.58, 5.71, 40.53], [-6.4, 6.46, 39.66], [-1.16, 2.36, 39.66], [-1.79, 4.41, 38.34], [-5.76, 4.41, 38.34], [-3.78, 1.09, 38.31], [-7.62, 1.09, 38.32], [-1.15, 6.43, 36.99], [-6.42, 2.39, 36.99], [-2.56, 3.14, 36.12], [-5.0, 5.68, 36.12], [-5.63, 1.09, 34.8], [-1.93, 1.09, 34.8], [-7.62, 4.41, 34.77], [-3.78, 4.41, 34.78], [-4.98, 3.11, 33.45], [-2.58, 5.71, 33.45], [-6.4, 6.46, 32.58], [-1.16, 2.36, 32.58], [-1.46, 4.41, 31.26], [-6.08, 4.4, 31.28], [-3.78, 1.09, 31.24], [-7.62, 1.08, 31.22], [-1.15, 6.42, 29.89], [-6.42, 2.39, 29.91], [-2.42, 3.17, 28.92], [-5.1, 5.61, 28.95], [-5.25, 1.09, 27.85], [-2.33, 1.06, 27.75], [-7.58, 4.37, 27.32], [-3.76, 4.4, 27.64], [-4.9, 2.96, 26.4], [-2.59, 5.77, 26.34]], "largest_force_eV_per_A": 0.062}, "run_times": ["structure search with the learned potential PET-MAD and D3 (128 atoms): 307 s on 16 vCPUs (AMD EPYC).", "r²SCAN+rVV10 potentials and edges of a bulk crystal in our DFT code (3 atoms): 14 s on 16 vCPUs (AMD EPYC).", "HSE06 band edges of a bulk crystal in our DFT code (3 atoms): 74 s on 16 vCPUs (AMD EPYC).", "r²SCAN+rVV10 potentials and edges of a bulk crystal in our DFT code (8 atoms): 5 s on 16 vCPUs (AMD EPYC).", "HSE06 band edges of a bulk crystal in our DFT code (8 atoms): 12 s on 16 vCPUs (AMD EPYC).", "r²SCAN+rVV10 relaxation of a slab in our DFT code, 2 runs (72 to 128 atoms): 285 to 5,624 s each on 16 vCPUs (AMD EPYC, Intel Xeon).", "r²SCAN+rVV10 single point of a slab in our DFT code, 2 runs (72 to 128 atoms): 209 to 11,460 s each on 16 vCPUs (AMD EPYC, Intel Xeon).", "r²SCAN+rVV10 relaxation of a slab in our DFT code (56 atoms): 77 s on 16 vCPUs (Intel Xeon).", "r²SCAN+rVV10 single point of a slab in our DFT code (56 atoms): 89 s on 16 vCPUs (Intel Xeon)."]}